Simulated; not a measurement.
{"subject": "Diffusion of N as an interstitial along the coincidence interface of NiAl(110) with Si-terminated 3C-SiC(111)", "series": ["Interstitials diffusing along the coincidence interface of NiAl(110) with Si-terminated 3C-SiC(111), in which the moving element changes", "Diffusion of N as an interstitial along interfaces of NiAl (CsCl type), in which the liner or cap changes"], "method": "Plane-wave PAW r²SCAN, at a cutoff of 510 eV, with no spin–orbit coupling, zero-point energy, tunnelling or entropy. The periodic cell has 232 sites and one defect, 8.1 Å from its images. Its size is fixed, as are the atoms at its second interface, 12.2 Å away through the NiAl and 10.3 Å on the other side. The perfect crystal's cell has 128 sites, and meshes that are about as dense. A learned potential proposed the defect's forms and the hops between them, some of several atoms at once, from 4.5 Å into the NiAl, where heights are negative, to 1.0 Å beyond the interface. The guest wasn't tried on the sites of the SiC or inside that, where it may lie lower. An optimiser of ours then relaxed on r²SCAN's forces the forms that might be lowest, and the forms and saddles of the lowest routes, aiming at 0.03 eV/Å, on 3 k-points and with a Gaussian smearing of 0.25 eV. Those runs had no spin. Hops in which atoms pass from site to site in a ring round the cell, or that take an antisite about half its width from the rest of the defect, were left out. Each relaxed hop was traced from end to end, in steps that move no atom by more than about 1 Å, so a short one may have no points but its ends and its top. No frequencies were calculated. Each energy is a single point on 22 k-points, with a search for lower electronic states, extrapolated from a smearing of 0.15 eV. There the program solves a few k-points and interpolates to the rest, and the search's trials take a coarser mesh. The other methods are such single points on r²SCAN's deciding structures, on 22 k-points, scaled to their own volume of NiAl: PBEsol (480 eV, lengths × 0.9993) and RPBE (480 eV, lengths × 1.0186). Lengths, charges and moments are r²SCAN's. A route is a chain of hops that carries N on without end, at least partly along the named direction, and its migration barrier is its highest point over that defect's lowest form. Each migration barrier counts from the lowest state in its own cell, so where the interface binds the mover it can have a higher one than the crystal and still carry more.", "known_errors": "In random cases without a gap, a second search, twice as hard and on another potential, changed the easiest direction's value by 0.03 eV on average (2% of the mean value), and by over 0.1 eV in 4 of 32, and the other direction's by 0.02 eV on average (1% of the mean value), and by over 0.1 eV in 3 of 32. In tests, mostly of metals' grain boundaries, a new search in a cell of about twice the area changed the easiest direction's value by 0.15 eV on average (8% of the mean value), and by over 0.1 eV in 7 of 12, and the other direction's by 0.13 eV on average (6% of the mean value), and by over 0.1 eV in 3 of 11. One ordered boundary or interface at 0 K isn't a real one, which is more disordered and has many routes.", "lab_check": "This sort missed its lab check, of activation energies along wires' interfaces. Differences between liners or caps were off by 0.39 eV, or 128% of their measured size. Real liners and caps are often amorphous, and ours are crystals.", "clean_interface": {"method": "r²SCAN", "surface_cells_of_wire_and_partner": [10, 14], "angle_between_their_shortest_lattice_vectors_deg": 10.9, "wire_strain_percent": 0, "partner_principal_strains_percent": [1.4, -0.6], "wire_thickness_A": 12.2, "partner_thickness_A": 10.4, "wire_atoms_in_a_full_layer": 20, "wire_atoms_added_at_the_interface": 0, "wires_outer_layers": [{"atoms": 20, "spacing_from_the_partners_first_layer_A": 2.3}], "pairs_across_the_interface": {"Al-C": {"shortest_A": 3.08}, "Al-Si": {"shortest_A": 2.46, "within_2.78_A": {"pairs_per_nm2": 5.2, "mean_A": 2.58}}, "Ni-C": {"shortest_A": 2.21, "within_2.4_A": {"pairs_per_nm2": 0.9, "mean_A": 2.21}}, "Ni-Si": {"shortest_A": 2.33, "within_2.82_A": {"pairs_per_nm2": 11.2, "mean_A": 2.45}}}, "work_of_separation_J_m2": 3.04, "work_of_adhesion_against_a_perfect_face_J_m2": 3.04, "work_of_parting_one_layer_within_the_wire_J_m2": 3.46, "found_by": "learned potentials' searches over translations and the number of the wire's formula units, with the lowest forms relaxed in r²SCAN. The orientation and termination were chosen, and the interface was kept sharp."}, "in_the_perfect_crystal": [{"defect": "N as an interstitial", "searched": {"PET-MAD": {"starts": 23, "forms": 2, "paths": 15}, "r²SCAN": {"forms": 2, "paths": 1}}, "forms": [{"form": "A", "N": {"neighbours_A": {"Ni": [1.85, 1.85], "Al": [1.98, 1.98, 1.98, 1.98]}, "next_atom_beyond_those_A": 3.24, "Voronoi_volume_A3": 7.3, "Bader_charge_e": -2.29}, "over_the_lowest_form_eV": {"r²SCAN": 0.0}}, {"form": "B", "N": {"neighbours_A": {"Al": [1.79, 1.79], "Ni": [2.0, 2.0, 2.0, 2.01]}, "next_atom_beyond_those_A": 3.24, "Voronoi_volume_A3": 7.2}, "over_the_lowest_form_eV": {"r²SCAN": 0.16}}], "main_hops": [{"hop": 1, "between_forms": ["A", "B"], "atoms_that_move_A": [["N", 1.43]], "N_at_the_top": {"neighbours_A": {"Al": [1.81, 1.81], "Ni": [1.88, 1.88]}, "next_atom_beyond_those_A": 2.57, "Voronoi_volume_A3": 8.0, "Bader_charge_e": -1.93}, "top_over_its_two_ends_eV": {"r²SCAN": [0.54, 0.38]}, "top_over_the_lowest_form_eV": {"r²SCAN": 0.54}}], "lowest_route_in_any_direction": {"hops_in_a_repeat": 2, "repeat_A": 2.86, "highest_hop": 1, "migration_barrier_eV": {"r²SCAN": 0.54, "PBEsol": 0.51, "RPBE": 0.41}}}], "at_the_interface": [{"defect": "N as an interstitial", "searched": {"PET-MAD": {"starts": 224, "forms": 73, "paths": 427}, "r²SCAN": {"forms": 18, "paths": 17, "further_tops_looked_at": 21}}, "forms": [{"form": "A", "N": {"height_A": -0.39, "neighbours_A": {"Si": [1.71], "Al": [1.83, 1.84], "Ni": [2.0]}, "next_atom_beyond_those_A": 2.5, "Voronoi_volume_A3": 9.2, "Bader_charge_e": -2.25}, "over_the_lowest_form_eV": {"r²SCAN": 0.0}}, {"form": "B", "N": {"height_A": -0.4, "neighbours_A": {"Si": [1.72], "Al": [1.82, 1.84]}, "next_atom_beyond_those_A": 2.11, "Voronoi_volume_A3": 9.1, "Bader_charge_e": -2.26}, "atoms_between_sites": ["N", "Ni", "Ni"], "host_atoms_well_off_their_sites": 2, "over_the_lowest_form_eV": {"r²SCAN": 0.17}}, {"form": "C", "N": {"height_A": -0.45, "neighbours_A": {"Si": [1.74], "Ni": [1.95, 2.0], "Al": [1.99, 2.02]}, "next_atom_beyond_those_A": 2.8, "Voronoi_volume_A3": 8.9, "Bader_charge_e": -2.18}, "atoms_between_sites": ["N", "Ni"], "over_the_lowest_form_eV": {"r²SCAN": 0.71}}, {"form": "D", "N": {"height_A": -0.35, "neighbours_A": {"Si": [1.7], "Al": [1.78], "Ni": [1.9, 1.94]}, "next_atom_beyond_those_A": 2.69, "Voronoi_volume_A3": 9.3, "Bader_charge_e": -1.98}, "over_the_lowest_form_eV": {"r²SCAN": 0.77}}, {"form": "E", "N": {"height_A": -0.39, "neighbours_A": {"Si": [1.72], "Al": [1.81, 1.9], "Ni": [1.9]}, "next_atom_beyond_those_A": 2.72, "Voronoi_volume_A3": 9.6, "Bader_charge_e": -2.24}, "over_the_lowest_form_eV": {"r²SCAN": 0.78}}, {"form": "F", "N": {"height_A": -0.29, "neighbours_A": {"Si": [1.72], "Al": [1.78], "Ni": [1.95, 1.99]}, "next_atom_beyond_those_A": 2.7, "Voronoi_volume_A3": 9.6, "Bader_charge_e": -2.0}, "over_the_lowest_form_eV": {"r²SCAN": 0.94}}, {"form": "G", "N": {"height_A": -0.36, "neighbours_A": {"Si": [1.72], "Al": [1.8], "Ni": [1.9, 2.03]}, "next_atom_beyond_those_A": 2.72, "Voronoi_volume_A3": 9.4}, "over_the_lowest_form_eV": {"r²SCAN": 1.13}}, {"form": "H", "N": {"height_A": -0.35, "neighbours_A": {"Si": [1.74], "Al": [1.78, 1.93], "Ni": [2.08]}, "next_atom_beyond_those_A": 2.42, "Voronoi_volume_A3": 9.3, "Bader_charge_e": -2.22}, "over_the_lowest_form_eV": {"r²SCAN": 1.16}}, {"form": "I", "N": {"height_A": -0.35, "neighbours_A": {"Si": [1.71], "Al": [1.78, 1.95], "Ni": [1.91]}, "next_atom_beyond_those_A": 2.64, "Voronoi_volume_A3": 9.4, "Bader_charge_e": -2.23}, "over_the_lowest_form_eV": {"r²SCAN": 1.18}}, {"form": "J", "N": {"height_A": -0.44, "neighbours_A": {"Si": [1.76], "Ni": [1.89, 1.98], "Al": [2.04, 2.05]}, "next_atom_beyond_those_A": 2.72, "Voronoi_volume_A3": 8.9, "Bader_charge_e": -2.11}, "over_the_lowest_form_eV": {"r²SCAN": 1.41}}, {"form": "K", "N": {"height_A": -0.32, "neighbours_A": {"Si": [1.75], "Ni": [1.83], "Al": [1.88, 1.97]}, "next_atom_beyond_those_A": 2.7, "Voronoi_volume_A3": 9.4, "Bader_charge_e": -2.15}, "over_the_lowest_form_eV": {"r²SCAN": 1.73}}, {"form": "L", "N": {"height_A": -0.27, "neighbours_A": {"Si": [1.75], "Al": [1.78, 1.99], "Ni": [2.02]}, "next_atom_beyond_those_A": 2.59, "Voronoi_volume_A3": 9.4, "Bader_charge_e": -2.2}, "over_the_lowest_form_eV": {"r²SCAN": 1.76}}, {"form": "M", "N": {"height_A": -0.34, "neighbours_A": {"Si": [1.72], "Al": [1.81, 2.0], "Ni": [1.84]}, "next_atom_beyond_those_A": 2.63, "Voronoi_volume_A3": 9.3, "Bader_charge_e": -2.2}, "over_the_lowest_form_eV": {"r²SCAN": 1.97}}, {"form": "N", "N": {"height_A": -0.33, "neighbours_A": {"Si": [1.72], "Ni": [1.81], "Al": [1.87, 1.94]}, "next_atom_beyond_those_A": 2.62, "Voronoi_volume_A3": 9.5}, "atoms_between_sites": ["N", "Ni", "Ni", "Ni"], "host_atoms_well_off_their_sites": 3, "over_the_lowest_form_eV": {"r²SCAN": 1.99}}], "main_hops": [{"hop": 1, "between_forms": ["K", "L"], "atoms_that_move_A": [["N", 1.63]], "N_at_the_top": {"height_A": -0.13, "neighbours_A": {"Al": [1.91, 1.97], "Ni": [1.95], "Si": [1.98, 2.08]}, "next_atom_beyond_those_A": 2.55, "Voronoi_volume_A3": 8.9, "Bader_charge_e": -2.24}, "top_over_its_two_ends_eV": {"r²SCAN": [0.39, 0.37]}, "top_over_the_lowest_form_eV": {"r²SCAN": 2.13}}, {"hop": 2, "between_forms": ["B", "J"], "atoms_that_move_A": [["N", 2.68]], "N_at_the_top": {"height_A": -0.15, "neighbours_A": {"Al": [1.85], "Si": [1.88, 2.08], "Ni": [1.91, 2.05]}, "next_atom_beyond_those_A": 2.48, "Voronoi_volume_A3": 8.8, "Bader_charge_e": -2.0}, "top_over_its_two_ends_eV": {"r²SCAN": [2.12, 0.88]}, "top_over_the_lowest_form_eV": {"r²SCAN": 2.29}}, {"hop": 3, "between_forms": ["N", "J"], "atoms_that_move_A": [["N", 1.14], ["Ni", 1.03], ["Ni", 0.96]], "N_at_the_top": {"height_A": -0.35, "neighbours_A": {"Si": [1.71], "Ni": [1.78], "Al": [1.82]}, "next_atom_beyond_those_A": 2.49, "Voronoi_volume_A3": 10.1}, "top_over_its_two_ends_eV": {"r²SCAN": [0.32, 0.9]}, "top_over_the_lowest_form_eV": {"r²SCAN": 2.31}}, {"hop": 4, "between_forms": ["G", "F"], "atoms_that_move_A": [["N", 1.88]], "N_at_the_top": {"height_A": -0.25, "neighbours_A": {"Si": [1.93], "Ni": [1.94, 1.94], "Al": [2.04]}, "next_atom_beyond_those_A": 2.27, "Voronoi_volume_A3": 9.0, "Bader_charge_e": -1.91}, "top_over_its_two_ends_eV": {"r²SCAN": [1.29, 1.47]}, "top_over_the_lowest_form_eV": {"r²SCAN": 2.42}}, {"hop": 5, "between_forms": ["D", "H"], "atoms_that_move_A": [["N", 2.2]], "N_at_the_top": {"height_A": -0.12, "neighbours_A": {"Al": [1.87, 2.14], "Si": [1.87, 2.21], "Ni": [1.89]}, "next_atom_beyond_those_A": 2.5, "Voronoi_volume_A3": 9.1, "Bader_charge_e": -2.11}, "top_over_its_two_ends_eV": {"r²SCAN": [1.7, 1.31]}, "top_over_the_lowest_form_eV": {"r²SCAN": 2.47}}, {"hop": 6, "between_forms": ["I", "M"], "atoms_that_move_A": [["N", 2.09]], "N_at_the_top": {"height_A": -0.2, "neighbours_A": {"Al": [1.9, 1.91], "Si": [1.91, 2.04], "Ni": [1.96]}, "next_atom_beyond_those_A": 2.44, "Voronoi_volume_A3": 8.6, "Bader_charge_e": -2.33}, "top_over_its_two_ends_eV": {"r²SCAN": [1.42, 0.63]}, "top_over_the_lowest_form_eV": {"r²SCAN": 2.6}}, {"hop": 7, "between_forms": ["N", "E"], "atoms_that_move_A": [["N", 2.14], ["Ni", 1.08], ["Ni", 0.87], ["Ni", 0.84]], "N_at_the_top": {"height_A": -0.17, "neighbours_A": {"Al": [1.91, 1.96], "Si": [1.92, 1.99], "Ni": [1.93], "C": [2.41]}, "next_atom_beyond_those_A": 2.95, "Voronoi_volume_A3": 8.7, "Bader_charge_e": -2.33}, "top_over_its_two_ends_eV": {"r²SCAN": [0.65, 1.86]}, "top_over_the_lowest_form_eV": {"r²SCAN": 2.64}}, {"hop": 8, "between_forms": ["C", "B"], "atoms_that_move_A": [["N", 2.75]], "N_at_the_top": {"height_A": -0.06, "neighbours_A": {"Al": [1.83], "Si": [1.84, 1.92], "Ni": [1.92]}, "next_atom_beyond_those_A": 2.43, "Voronoi_volume_A3": 9.0, "Bader_charge_e": -2.15}, "top_over_its_two_ends_eV": {"r²SCAN": [1.95, 2.49]}, "top_over_the_lowest_form_eV": {"r²SCAN": 2.66}}], "lowest_route_along_[001]": {"hops_in_a_repeat": 12, "repeat_A": {"[001]": 14.32, "[1-10]": 8.1}, "highest_hop": 8, "migration_barrier_eV": {"r²SCAN": 2.66, "PBEsol": 2.34, "RPBE": 2.39}}, "lowest_route_along_[1-10]": {"hops_in_a_repeat": 7, "repeat_A": {"[001]": 0.0, "[1-10]": 8.1}, "highest_hop": 7, "migration_barrier_eV": {"r²SCAN": 2.64, "PBEsol": 2.26, "RPBE": 2.39}}}], "result": {"in the perfect crystal": {"migration_barrier_eV": {"r²SCAN": 0.54, "PBEsol": 0.51, "RPBE": 0.41}}, "along [001]": {"migration_barrier_eV": {"r²SCAN": 2.66, "PBEsol": 2.34, "RPBE": 2.39}}, "along [1-10]": {"migration_barrier_eV": {"r²SCAN": 2.64, "PBEsol": 2.26, "RPBE": 2.39}}, "segregation_energy_eV_negative_if_bound": {"r²SCAN": -2.94, "PBEsol": -2.53, "RPBE": -2.67}, "easiest_top_over_the_lowest_state_in_the_perfect_crystal_eV": {"r²SCAN": -0.29, "PBEsol": -0.27, "RPBE": -0.28}, "easiest_direction_less_the_perfect_crystal_eV": {"r²SCAN": 2.1, "PBEsol": 1.75, "RPBE": 1.98}, "agreement": "The methods agree on the sign. In r²SCAN, PBEsol and RPBE the migration barrier is higher along the interface. They span 0.35 eV, or 17% of the largest.", "with_the_segregation_energy_counted": {"about": "That difference plus the segregation energy is the change in the activation energy of the flux that this defect carries, while it's dilute and in equilibrium with the perfect crystal. A strongly bound one soon fills its sites, and then gains less. Another defect may carry more.", "easiest_direction_less_the_perfect_crystal_eV": {"r²SCAN": -0.83, "PBEsol": -0.78, "RPBE": -0.68}, "agreement": "The methods agree on the sign. In r²SCAN, PBEsol and RPBE that flux has a lower activation energy along the interface. They span 0.15 eV, or 18% of the largest."}, "log10_rates": {"about": "The common logarithm of (kT/h) exp(−E/kT), per second, with that migration barrier as E. The prefactor is assumed, and entropies and correlation are left out, so it may be off by a few powers of ten. It's for a defect that is already there.", "at_100_C": {"easiest direction": {"r²SCAN": -22.8, "PBEsol": -17.6, "RPBE": -19.4, "spread": 5.2}, "perfect crystal": {"r²SCAN": 5.6, "PBEsol": 6.0, "RPBE": 7.4, "spread": 1.8}}, "at_400_C": {"easiest direction": {"r²SCAN": -6.6, "PBEsol": -3.8, "RPBE": -4.7, "spread": 2.8}, "perfect crystal": {"r²SCAN": 9.1, "PBEsol": 9.3, "RPBE": 10.1, "spread": 1.0}}}}, "structures": {"of": "N as an interstitial, at the interface, relaxed in r²SCAN", "cell_A": [[0.0, 8.0993, 0.0], [-14.3177, 0.0, 0.0], [-0.8607, 0.5559, 22.5271]], "interface_at_z_A": 11.26, "symbols": "Ni Al Ni Al Ni Al Ni Al Ni Al Ni Al Ni Al Ni Al Ni Al Ni Al Si Si Si Si Si Si Si Si Si Si Si Si Si Si C C C C C C C C C C C C C C Ni Al Ni Al Ni Al Ni Al Ni Al Ni Al Ni Al Ni Al Ni Al Ni Al Ni Al Ni Al Ni Al Ni Al Ni Al Ni Al Ni Al Ni Al Ni Al Ni Al Ni Al Ni Al Ni Al Ni Al Ni Al Ni Al Ni Al Ni Al Ni Al Ni Al Ni Al Ni Al Ni Al Ni Al Ni Al Ni Al Ni Al Ni Al Ni Al Ni Al Ni Al Ni Al Ni Al Ni Al Ni Al Ni Al Ni Al Ni Al Ni Al Ni Al Si Si Si Si Si Si Si Si Si Si Si Si Si Si C C C C C C C C C C C C C C Si Si Si Si Si Si Si Si Si Si Si Si Si Si C C C C C C C C C C C C C C Si Si Si Si Si Si Si Si Si Si Si Si Si Si C C C C C C C C C C C C C C N", "lowest_form_A": [[3.3, -7.8, 0.06], [3.6, -5.19, 22.38], [3.07, -3.89, 0.06], [4.56, -1.76, 0.01], [5.9, -7.74, 0.18], [6.37, -5.08, 22.5], [5.03, -3.13, 22.41], [7.32, -1.6, 0.0], [8.5, -7.68, 0.1], [9.15, -5.04, 22.47], [8.68, -3.48, 0.05], [9.3, -0.97, 22.52], [10.6, -7.08, 22.41], [12.08, -5.1, 22.45], [11.54, -3.57, 0.05], [12.23, -1.12, 22.46], [-0.55, -7.27, 22.4], [0.71, -5.25, 22.44], [0.19, -3.8, 0.05], [0.87, -1.23, 22.45], [12.34, -2.33, 19.96], [1.07, -2.9, 19.98], [4.13, -3.46, 20.0], [7.25, -4.01, 20.0], [10.3, -4.6, 19.94], [13.34, -5.19, 19.94], [2.07, -5.78, 19.99], [5.16, -6.37, 20.08], [8.26, -6.94, 20.05], [11.32, -7.52, 19.98], [0.05, 0.02, 19.97], [3.09, -0.55, 20.0], [6.19, -1.16, 19.96], [9.28, -1.75, 19.97], [-0.62, -3.47, 20.56], [2.45, -4.05, 20.63], [5.53, -4.59, 20.65], [8.61, -5.18, 20.53], [11.64, -5.78, 20.58], [0.36, -6.33, 20.63], [3.43, -6.91, 20.68], [6.54, -7.54, 20.73], [9.64, 0.0, 20.66], [12.68, -0.56, 20.57], [1.4, -1.14, 20.51], [4.49, -1.73, 20.64], [7.57, -2.28, 20.61], [10.65, -2.88, 20.56], [3.05, -5.79, 1.97], [4.48, -3.73, 1.99], [3.08, -1.72, 1.93], [4.48, -7.78, 2.08], [5.85, -5.74, 1.98], [7.27, -3.68, 1.99], [5.9, -1.66, 2.02], [7.28, -7.72, 2.1], [8.67, -5.67, 1.94], [10.14, -3.66, 1.99], [8.72, -1.61, 2.02], [10.14, -7.69, 1.94], [11.54, -5.69, 1.88], [13.04, -3.7, 1.96], [11.62, -1.65, 1.93], [13.03, -7.74, 1.83], [0.14, -5.75, 1.92], [1.61, -3.75, 1.98], [0.21, -1.7, 1.86], [1.63, -7.79, 1.9], [3.02, -3.75, 3.99], [4.44, -1.71, 4.04], [3.0, -7.76, 3.99], [4.45, -5.74, 4.04], [5.87, -3.72, 4.01], [7.3, -1.7, 4.05], [5.88, -7.77, 4.1], [7.31, -5.73, 4.04], [8.73, -3.7, 3.99], [10.18, -1.69, 3.99], [8.74, -7.78, 4.01], [10.16, -5.74, 3.99], [11.6, -3.7, 3.98], [13.06, -1.69, 3.93], [11.61, -7.78, 3.89], [13.01, -5.75, 3.95], [0.16, -3.73, 3.99], [1.6, -1.7, 3.97], [0.15, -7.76, 3.86], [1.58, -5.76, 3.97], [3.0, -1.71, 6.06], [4.42, -7.79, 6.04], [2.98, -5.76, 6.03], [4.44, -3.74, 6.05], [5.87, -1.7, 6.08], [7.34, -7.79, 6.06], [5.88, -5.79, 6.08], [7.3, -3.76, 6.04], [8.75, -1.73, 6.03], [10.2, -7.79, 5.97], [8.76, -5.79, 6.08], [10.15, -3.76, 5.99], [11.62, -1.74, 5.98], [13.04, -7.78, 5.9], [11.6, -5.76, 6.05], [13.04, -3.74, 5.98], [0.15, -1.72, 5.98], [1.56, -7.78, 5.95], [0.13, -5.74, 5.98], [1.58, -3.73, 6.02], [2.97, -7.76, 8.0], [4.42, -5.77, 8.06], [2.97, -3.76, 8.07], [4.42, -1.73, 8.1], [5.88, -7.8, 8.03], [7.34, -5.8, 8.12], [5.88, -3.78, 8.1], [7.33, -1.75, 8.06], [8.82, -7.86, 8.02], [10.22, -5.82, 8.13], [8.77, -3.79, 8.06], [10.21, -1.77, 8.01], [11.64, -7.9, 7.92], [13.01, -5.79, 8.06], [11.61, -3.75, 7.95], [13.06, -1.75, 8.01], [0.11, -7.78, 7.88], [1.5, -5.77, 8.03], [0.12, -3.74, 8.04], [1.57, -1.72, 8.06], [2.87, -5.76, 10.03], [4.44, -3.75, 10.05], [3.05, -1.64, 10.19], [4.45, -7.81, 10.04], [5.78, -5.87, 10.08], [7.32, -3.76, 10.06], [5.95, -1.66, 10.07], [7.35, -7.85, 10.04], [8.77, -5.92, 10.22], [10.19, -3.81, 10.01], [8.86, -1.76, 10.02], [10.21, -7.88, 10.04], [11.5, -5.83, 10.87], [12.96, -3.83, 10.01], [11.66, -1.85, 10.03], [12.86, -7.79, 9.96], [0.0, -5.74, 10.15], [1.55, -3.77, 10.05], [0.15, -1.87, 10.08], [1.66, -7.81, 9.97], [3.11, -0.65, 12.42], [6.16, -1.2, 12.38], [9.19, -1.76, 12.33], [12.26, -2.3, 12.33], [1.03, -2.86, 12.43], [4.11, -3.46, 12.49], [7.17, -4.06, 12.5], [10.22, -4.65, 12.5], [13.38, -5.22, 12.4], [2.13, -5.79, 12.34], [5.18, -6.36, 12.37], [8.23, -6.92, 12.42], [11.29, -7.55, 12.5], [0.06, -0.02, 12.58], [4.48, -1.74, 13.13], [7.53, -2.31, 13.09], [10.58, -2.89, 13.03], [13.64, -3.46, 13.03], [2.4, -4.05, 13.06], [5.47, -4.64, 13.11], [8.54, -5.21, 13.12], [11.64, -5.78, 13.06], [0.42, -6.36, 13.07], [3.47, -6.97, 13.02], [6.53, -7.54, 13.04], [9.58, -0.02, 13.04], [12.66, -0.59, 13.08], [1.41, -1.16, 13.13], [1.42, -1.17, 15.0], [4.48, -1.74, 14.99], [7.54, -2.31, 14.96], [10.59, -2.89, 14.94], [13.66, -3.47, 14.93], [2.42, -4.05, 14.96], [5.49, -4.64, 14.99], [8.55, -5.22, 15.0], [11.63, -5.79, 14.96], [0.4, -6.35, 14.96], [3.46, -6.95, 14.94], [6.52, -7.53, 14.94], [9.58, -0.01, 14.95], [12.65, -0.59, 14.97], [2.78, -2.32, 15.61], [5.84, -2.89, 15.6], [8.9, -3.46, 15.58], [11.97, -4.04, 15.55], [0.72, -4.62, 15.57], [3.78, -5.21, 15.6], [6.85, -5.79, 15.61], [9.93, -6.37, 15.58], [13.0, -6.94, 15.56], [1.76, -7.52, 15.58], [4.82, 0.01, 15.59], [7.88, -0.57, 15.58], [10.95, -1.16, 15.57], [-0.3, -1.74, 15.58], [-0.29, -1.74, 17.47], [2.78, -2.32, 17.49], [5.85, -2.9, 17.48], [8.91, -3.46, 17.47], [11.98, -4.04, 17.44], [0.72, -4.62, 17.46], [3.8, -5.21, 17.5], [6.86, -5.79, 17.51], [9.93, -6.37, 17.48], [12.99, -6.94, 17.45], [1.75, -7.52, 17.47], [4.82, 0.02, 17.48], [7.89, -0.57, 17.47], [10.96, -1.15, 17.46], [1.08, -2.89, 18.08], [4.15, -3.47, 18.11], [7.21, -4.04, 18.1], [10.28, -4.62, 18.05], [13.34, -5.2, 18.06], [2.08, -5.78, 18.1], [5.16, -6.36, 18.16], [8.23, -6.95, 18.13], [11.3, -7.51, 18.08], [0.04, 0.02, 18.07], [3.13, -0.56, 18.11], [6.19, -1.14, 18.09], [9.26, -1.72, 18.08], [12.33, -2.3, 18.06], [0.1, -0.04, 10.87]], "top_of_the_easiest_route_A": [[3.3, -7.8, 0.06], [3.6, -5.19, 22.38], [3.07, -3.89, 0.06], [4.56, -1.76, 0.01], [5.9, -7.74, 0.18], [6.37, -5.08, 22.5], [5.03, -3.13, 22.41], [7.32, -1.6, 0.0], [8.5, -7.68, 0.1], [9.15, -5.04, 22.47], [8.68, -3.48, 0.05], [9.3, -0.97, 22.52], [10.6, -7.08, 22.41], [12.08, -5.1, 22.45], [11.54, -3.57, 0.05], [12.23, -1.12, 22.46], [-0.55, -7.27, 22.4], [0.71, -5.25, 22.44], [0.19, -3.8, 0.05], [0.87, -1.23, 22.45], [12.34, -2.33, 19.96], [1.07, -2.9, 19.98], [4.13, -3.46, 20.0], [7.25, -4.01, 20.0], [10.3, -4.6, 19.94], [13.34, -5.19, 19.94], [2.07, -5.78, 19.99], [5.16, -6.37, 20.08], [8.26, -6.94, 20.05], [11.32, -7.52, 19.98], [0.05, 0.02, 19.97], [3.09, -0.55, 20.0], [6.19, -1.16, 19.96], [9.28, -1.75, 19.97], [-0.62, -3.47, 20.56], [2.45, -4.05, 20.63], [5.53, -4.59, 20.65], [8.61, -5.18, 20.53], [11.64, -5.78, 20.58], [0.36, -6.33, 20.63], [3.43, -6.91, 20.68], [6.54, -7.54, 20.73], [9.64, 0.0, 20.66], [12.68, -0.56, 20.57], [1.4, -1.14, 20.51], [4.49, -1.73, 20.64], [7.57, -2.28, 20.61], [10.65, -2.88, 20.56], [3.04, -5.78, 1.97], [4.47, -3.73, 1.98], [3.07, -1.72, 1.92], [4.47, -7.76, 2.09], [5.84, -5.73, 1.97], [7.27, -3.67, 1.99], [5.89, -1.65, 2.02], [7.28, -7.71, 2.11], [8.66, -5.66, 1.94], [10.13, -3.65, 1.99], [8.71, -1.61, 2.02], [10.13, -7.69, 1.94], [11.53, -5.68, 1.88], [13.02, -3.69, 1.95], [11.61, -1.64, 1.93], [13.03, -7.73, 1.84], [0.12, -5.74, 1.92], [1.61, -3.74, 1.97], [0.2, -1.69, 1.86], [1.62, -7.78, 1.9], [3.0, -3.73, 3.98], [4.41, -1.69, 4.03], [2.98, -7.73, 4.0], [4.44, -5.73, 4.03], [5.85, -3.7, 4.01], [7.29, -1.68, 4.06], [5.86, -7.76, 4.1], [7.29, -5.72, 4.04], [8.72, -3.7, 4.01], [10.17, -1.67, 3.99], [8.74, -7.77, 4.03], [10.15, -5.73, 3.99], [11.59, -3.69, 3.97], [13.06, -1.67, 3.94], [11.6, -7.77, 3.9], [12.99, -5.74, 3.94], [0.14, -3.72, 3.96], [1.57, -1.68, 3.96], [0.13, -7.74, 3.88], [1.56, -5.74, 3.97], [2.95, -1.67, 6.05], [4.38, -7.76, 6.04], [2.96, -5.74, 6.02], [4.4, -3.71, 6.03], [5.81, -1.67, 6.06], [7.31, -7.76, 6.04], [5.85, -5.76, 6.08], [7.27, -3.73, 6.05], [8.74, -1.71, 6.05], [10.19, -7.76, 5.98], [8.74, -5.74, 6.07], [10.15, -3.73, 6.0], [11.62, -1.71, 5.98], [13.02, -7.76, 5.94], [11.59, -5.72, 6.05], [13.03, -3.72, 5.95], [0.13, -1.7, 6.01], [1.51, -7.76, 5.98], [0.1, -5.73, 5.98], [1.55, -3.71, 5.99], [2.93, -7.72, 8.02], [4.38, -5.74, 8.07], [2.92, -3.73, 8.05], [4.35, -1.69, 8.08], [5.85, -7.77, 8.0], [7.32, -5.76, 8.12], [5.8, -3.74, 8.08], [7.25, -1.72, 8.02], [8.79, -7.79, 7.98], [10.18, -5.77, 8.13], [8.75, -3.72, 8.06], [10.22, -1.72, 8.0], [11.6, -7.85, 7.99], [12.96, -5.76, 8.07], [11.64, -3.69, 7.93], [13.08, -1.69, 8.03], [0.06, -7.72, 8.01], [1.48, -5.73, 8.01], [0.09, -3.74, 7.98], [1.52, -1.67, 8.09], [2.8, -5.73, 10.02], [4.35, -3.72, 10.04], [2.93, -1.56, 10.17], [4.37, -7.77, 10.04], [5.77, -5.87, 10.09], [7.22, -3.71, 10.02], [5.8, -1.66, 10.04], [7.23, -7.84, 10.0], [8.76, -5.67, 10.16], [10.26, -3.74, 9.98], [8.79, -1.84, 9.86], [10.2, -7.79, 10.07], [11.57, -5.84, 10.87], [12.99, -3.75, 10.01], [11.74, -1.79, 10.02], [12.98, -7.78, 10.04], [0.0, -5.69, 10.07], [1.5, -3.68, 10.01], [0.17, -1.64, 10.3], [1.5, -7.73, 10.01], [3.13, -0.66, 12.41], [6.13, -1.24, 12.37], [9.17, -1.61, 12.45], [12.27, -2.28, 12.31], [1.04, -2.86, 12.42], [4.13, -3.48, 12.48], [7.21, -4.08, 12.47], [10.24, -4.65, 12.46], [13.4, -5.22, 12.38], [2.14, -5.81, 12.32], [5.22, -6.37, 12.37], [8.3, -7.08, 12.48], [11.33, -7.53, 12.55], [0.07, -0.09, 12.43], [4.48, -1.76, 13.13], [7.54, -2.32, 13.08], [10.56, -2.86, 12.99], [13.65, -3.46, 13.01], [2.41, -4.06, 13.04], [5.51, -4.65, 13.1], [8.57, -5.27, 13.06], [11.67, -5.75, 13.06], [0.43, -6.4, 13.0], [3.5, -6.98, 13.01], [6.56, -7.57, 13.04], [9.69, 0.01, 13.25], [12.68, -0.59, 13.08], [1.44, -1.17, 13.12], [1.43, -1.17, 14.99], [4.49, -1.75, 14.99], [7.55, -2.32, 14.96], [10.6, -2.89, 14.93], [13.68, -3.47, 14.92], [2.43, -4.06, 14.94], [5.51, -4.65, 14.98], [8.57, -5.24, 14.98], [11.65, -5.78, 14.97], [0.41, -6.38, 14.92], [3.48, -6.96, 14.92], [6.54, -7.54, 14.95], [9.63, -0.0, 15.07], [12.68, -0.6, 14.97], [2.79, -2.33, 15.6], [5.86, -2.9, 15.6], [8.91, -3.48, 15.56], [11.98, -4.04, 15.54], [0.72, -4.64, 15.55], [3.8, -5.22, 15.58], [6.87, -5.8, 15.6], [9.96, -6.35, 15.62], [13.01, -6.94, 15.55], [1.77, -7.52, 15.57], [4.84, 0.0, 15.59], [7.9, -0.58, 15.6], [10.98, -1.18, 15.61], [-0.28, -1.74, 15.58], [-0.28, -1.74, 17.47], [2.78, -2.32, 17.48], [5.85, -2.9, 17.48], [8.92, -3.47, 17.46], [11.99, -4.04, 17.44], [0.73, -4.63, 17.44], [3.8, -5.21, 17.49], [6.87, -5.79, 17.51], [9.94, -6.36, 17.5], [13.0, -6.94, 17.45], [1.76, -7.52, 17.46], [4.83, 0.01, 17.48], [7.9, -0.57, 17.48], [10.98, -1.17, 17.48], [1.09, -2.9, 18.08], [4.16, -3.47, 18.11], [7.22, -4.04, 18.1], [10.3, -4.61, 18.06], [13.34, -5.2, 18.05], [2.09, -5.78, 18.1], [5.17, -6.36, 18.16], [8.24, -6.95, 18.13], [11.31, -7.51, 18.09], [0.05, 0.02, 18.07], [3.13, -0.57, 18.1], [6.19, -1.15, 18.1], [9.27, -1.72, 18.08], [12.34, -2.31, 18.07], [8.66, -0.36, 11.09]]}, "run_times": ["search for forms and paths on the learned potential PET-MAD (233 atoms): 6,507 s on 16 vCPUs (AMD EPYC).", "r²SCAN relaxations of forms, paths and saddles in the DFT code, 49 runs (129 to 233 atoms): 124 to 3,834 s each on 8 vCPUs (AMD EPYC, Intel Xeon).", "search for forms and paths on the learned potential PET-MAD, 14 runs (129 to 233 atoms): 2 to 2,488 s each on 8 vCPUs (AMD EPYC, Intel Xeon).", "r²SCAN single point, with a search for lower electronic states, in the DFT code, 22 runs (233 atoms): 48 to 75 s each on one H100.", "PBEsol stresses of the perfect crystal, for its lattice, in the DFT code (2 atoms): 5 s on 16 vCPUs (AMD EPYC).", "PBEsol single point, with a search for lower electronic states, in the DFT code, 3 runs (233 atoms): 24 to 30 s each on one H100.", "RPBE stresses of the perfect crystal, for its lattice, in the DFT code (2 atoms): 7 s on 16 vCPUs (AMD EPYC).", "RPBE single point, with a search for lower electronic states, in the DFT code, 4 runs (129 to 233 atoms): 26 to 33 s each on one H100.", "r²SCAN single point, with a search for lower electronic states, in the DFT code, 4 runs (129 to 232 atoms): 257 to 595 s each on 16 vCPUs (AMD EPYC).", "PBEsol single point, with a search for lower electronic states, in the DFT code, 3 runs (129 to 232 atoms): 129 to 267 s each on 16 vCPUs (AMD EPYC, Intel Xeon).", "RPBE single point, with a search for lower electronic states, in the DFT code, 2 runs (129 to 232 atoms): 179 to 331 s each on 16 vCPUs (AMD EPYC, Intel Xeon).", "r²SCAN single point, with a search for lower electronic states, in the DFT code (128 atoms): 31 s on one H200.", "PBEsol single point, with a search for lower electronic states, in the DFT code (128 atoms): 17 s on one H200.", "RPBE single point, with a search for lower electronic states, in the DFT code (128 atoms): 22 s on one H200."]}